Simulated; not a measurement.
{"formula": "Rb2VO2F3", "space_group": "Pnma", "property": "orbital make-up of the electronic states", "method": {"name": "r²SCAN, with Löwdin's projections of the states", "program": "our DFT code", "known_error": "In our tests on 61 crystals, our DFT code and VASP agreed within 0.05 eV on a centre and 1 point on a share nine times in ten, but another choice of orbitals often changes a share by 10 to 60% of itself, and typically moves a centre by 0.1 eV, or by 0.3 for an early metal's d and 0.7 for a metal's p."}, "notes": ["Our DFT code projects the states on free atoms' orbitals, made orthogonal by Löwdin's method, and our own script averages over energy, so counts and shares are approximate.", "A shell's centre is the mean energy of the middle 80% of its filled states, over all its element's atoms, and its marks are the means around their 10% and 90% points. Its count includes its share of the bonds, so a formally empty shell has one too.", "What a shell has below the lowest energy that is counted, as in the 2s bands of N, O and F, is left out, so its count can be short.", "Energies are from the valence-band top, and states are counted down to −12 eV, or −17 for Rb 4p. A shell may have gaps between its marks, so its centre is a mean and needn't be a level. Weight in a distant band can pull a mark far out, and the centre too.", "The shares of the highest filled and the lowest empty state are means over any states that are degenerate with them. Those within 0.3 eV can differ, since a flatter band nearby can outweigh that state.", "The rest of the states lies in shells that aren't named, such as most elements' outer s, or in no orbital, as between the atoms. Most metals' empty p shells aren't projected on, so their neighbours' counts and shares take in part of that weight.", "These states are calculated without spin–orbit coupling, which would split Rb 4p.", "The remaining notes are on the crystal's structure and ground state.", "In a chromate or an alkali metal's vanadate, the gap in r²SCAN can be too wide, as four were by 15 to 23% in our tests."], "values": {"filled_shells": {"Rb 4p": {"electrons_per_atom": 6.0, "centre_eV": -8.27, "lower_mark_eV": -8.5, "upper_mark_eV": -7.9}, "V 3d": {"electrons_per_atom": 2.9, "centre_eV": -3.13, "lower_mark_eV": -4.3, "upper_mark_eV": -1.4}, "O 2p": {"electrons_per_atom": 4.7, "centre_eV": -1.74, "lower_mark_eV": -3.4, "upper_mark_eV": -0.3}, "F 2p": {"electrons_per_atom": 5.7, "centre_eV": -2.93, "lower_mark_eV": -4.3, "upper_mark_eV": -1.4}}, "shares_within_0.3_eV_of_the_valence_band_top_percent": {"O 2p": 87, "F 2p": 11, "the rest": 1}, "shares_within_0.3_eV_of_the_conduction_band_bottom_percent": {"V 3d": 71, "O 2p": 19, "F 2p": 7, "the rest": 4}, "shares_of_the_highest_filled_state_percent": {"O 2p": 88, "F 2p": 11, "the rest": 1}, "shares_of_the_lowest_empty_state_percent": {"V 3d": 73, "O 2p": 15, "F 2p": 7, "the rest": 5}}, "structure": {"cell": {"a": 7.551, "b": 5.813, "c": 11.807}, "sites": [["Rb", "4c", 0.0218, 0.25, 0.2169], ["Rb", "4c", 0.3203, 0.25, 0.9125], ["V", "4c", 0.3063, 0.25, 0.5728], ["O", "8d", 0.1901, 0.0297, 0.6157], ["F", "4a", 0, 0, 0], ["F", "4c", 0.2284, 0.25, 0.4206], ["F", "4c", 0.4759, 0.25, 0.6871]], "relaxed_in": "r²SCAN", "starting_structure": "a guess, made by putting other elements into another crystal's structure, and relaxing or resizing it with learned potentials"}, "ground_state": {"method": "r²SCAN", "program": "our DFT code", "energy_above_hull_meV_per_atom": 0, "magnetic_order": "none"}, "notes_on_the_results": {"notes": ["The highest energy at which Rb 4p holds most of the states is −8.01 eV, and the next band begins 3.40 eV above that."]}, "run_times": {"this_property": ["Our DFT code, r²SCAN single point with density of states (32 atoms, 60 k-points, 400-point k-mesh for the density of states): 81 s on 16 vCPUs (Intel Xeon)."]}}